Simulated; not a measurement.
{"title": "Diffusion of Ir through WC, as an interstitial", "series": ["Guests in WC, between the sites", "Ir in conducting carbides, between the sites"], "method": "Plane-wave PAW DFT in our DFT code, in a neutral periodic cell of the ideal crystal, of fixed size, at 0 K, with no zero-point energy or spin–orbit coupling. The learned potential PET-OMat-S 1.0 proposed starting structures, and gives none of the values. r²SCAN relaxed them with quicker settings: a 2×2×2 k-mesh, a smearing of 0.2 eV, coarser grids, larger cores for a host's late metals, and plane waves that fade out around 390 eV. r²SCAN's energies are single points at those structures, on a 6×6×6 mesh (interpolated from a coarser one) with that cutoff at 570 eV and a search for lower electronic and magnetic states, and are extrapolated from a smearing of 0.1 eV to none. PBEsol, RPBE and optB86b-vdW gave single points on the coarse mesh, with spin only where r²SCAN has moments and with those structures stretched to each one's own lattice, and take r²SCAN's correction for the mesh.", "search": "The potential found 21 forms and tried 110 paths between them. r²SCAN then made 26 relaxations, screened the saddles that could matter by single points, and made 12 climbing-image elastic bands, from bent starts. No saddle's vibrations were calculated. The search lets the guest push out a host atom that stays near, but adds no other defect to the ideal crystal. This is diffusion through the perfect lattice, while in a real film grain boundaries are often much faster.", "definitions": "The migration barrier is the highest saddle of the lowest path found on which the guest can travel without end, over the defect's lowest form. The highest saddle over the guest's own element is the solution energy plus the barrier. The guest comes from face-centred cubic Ir. The host's formation energy takes its carbon from diamond. A relaxation volume is by how much the defect would swell the crystal at a fixed shape (which the bulk modulus also assumes), and directions are on the conventional cell's three axes.", "known_errors": "Interstitials' barriers in compounds haven't been checked against measurements. In tests, a final mesh 1.6 times as dense moved 9 barriers by 0.01 eV on average (0.4% of their size, and 0.03 eV at most), and 21 vacancies' formation energies by 0.03 eV on average (1.4% of their size, and 0.13 eV at most). Cells of twice the size moved 14 barriers by 0.09 eV on average (3.0% of their size, and 0.39 eV at most), and 12 vacancies' formation energies by 0.07 eV on average (2.3% of their size, and 0.29 eV at most). VASP in our DFT code's place moved 7 barriers by 0.01 eV on average (0.3% of their size, and 0.02 eV at most), and 4 vacancies' formation energies by 0.01 eV on average (0.3% of their size, and 0.02 eV at most). The search can miss a lower path or form. Of 53 routes that a test searched again, twice as hard and with other potentials, 4 ended with a saddle or a resting form over 0.1 eV lower, and 2 with one that much higher, by up to 23% of the barrier. ", "host": {"name": "WC", "structure": "WC type", "space_group": "P-6m2 (187)", "r²SCAN lattice constants, Å": [2.913, 2.913, 2.836], "r²SCAN bulk modulus, GPa": 404, "supercell": "128 sites, at least 11.34 Å from their images", "formation energy, eV per atom": {"r²SCAN": -0.23, "PBEsol": -0.25, "RPBE": -0.2, "optB86b-vdW": -0.25}, "r²SCAN mean Bader charges, e": {"W": 1.49, "C": -1.49}, "r²SCAN chemical potentials, in eV from the pure elements'": {"W-rich": {"W": 0.0, "C": -0.46}, "C-rich": {"W": -0.46, "C": 0.0}}}, "values": {"migration barrier, eV": {"r²SCAN": 0.91, "PBEsol": 0.52, "RPBE": 0.8, "optB86b-vdW": 0.69}, "solution energy, eV": {"r²SCAN": 11.65, "PBEsol": 11.76, "RPBE": 11.22, "optB86b-vdW": 11.57}, "highest saddle over the guest's own element, eV": {"r²SCAN": 12.55, "PBEsol": 12.27, "RPBE": 12.02, "optB86b-vdW": 12.25}, "directions": "That barrier is for travel within the (0 0 1) plane or any equivalent.", "migration barrier in all three dimensions (an upper bound), eV": {"r²SCAN": 3.61, "PBEsol": 3.72, "RPBE": 3.52, "optB86b-vdW": 3.58}, "agreement": "r²SCAN, PBEsol, RPBE and optB86b-vdW put the migration barrier from 0.52 to 0.91 eV, a spread of 43% of r²SCAN's value."}, "rates": {"about": "Each is log₁₀ of a rate in s⁻¹, as ν exp(−E/kT) with that functional's energy. ν is 3.1 THz, the frequency in a sine-shaped well of the limiting hop's r²SCAN height, length and mass. That leaves out the entropy and the number of equivalent hops, which can add two or more decades, and an error of 0.1 eV is 0.75 decades at 400 °C.", "one interstitial's passages over the highest saddle": {"100 °C": {"r²SCAN": 0.3, "PBEsol": 5.5, "RPBE": 1.7, "optB86b-vdW": 3.2}, "400 °C": {"r²SCAN": 5.7, "PBEsol": 8.6, "RPBE": 6.5, "optB86b-vdW": 7.4}, "800 °C": {"r²SCAN": 8.2, "PBEsol": 10.1, "RPBE": 8.7, "optB86b-vdW": 9.3}}}, "the lowest form, in r²SCAN": {"form": "The guest lies off the sites, 1.46 Å from the nearest.", "guest's nearest atoms' distances, Å": {"C": [1.88, 1.99, 2.03], "W": [2.35, 2.35, 2.41, 2.41]}, "guest's Bader charge, e": -0.62, "guest's Bader volume, Å³": 13.2, "guest's moment, μB": 0.0, "relaxation volume, Å³": 24.3, "atoms around the guest (x y z from it, Å)": "C 1.35 1.31 0.00; C -0.38 -1.96 0.00; C -1.86 0.80 0.00; W 1.34 -1.10 -1.58; W 1.34 -1.10 1.58; W -0.26 1.83 -1.55; W -0.26 1.83 1.55; W -1.81 -0.97 -1.47; W -1.81 -0.97 1.47; C 1.25 0.80 -2.85; C 1.25 0.80 2.85; C 2.70 -1.78 0.00; C -0.24 -1.79 -2.86; C -0.24 -1.79 2.86; C -0.25 3.38 0.00; C -1.70 0.80 -2.85; C -1.70 0.80 2.85"}, "the highest saddle, in r²SCAN": {"on a hop in which": "the guest moves 1.44 Å and an atom of C moves 1.34 Å", "guest's nearest atoms' distances, Å": {"C": [2.0, 2.35, 2.58], "W": [2.31, 2.36, 2.37, 2.46]}, "guest's Bader charge, e": -0.71, "guest's Bader volume, Å³": 14.4, "guest's moment, μB": 0.0, "relaxation volume, Å³": 20.5, "atoms around the guest (x y z from it, Å)": "C -0.44 1.95 0.10; W 1.15 1.23 -1.58; C 2.34 0.16 0.15; W -0.69 -1.78 -1.39; W 1.04 1.10 1.83; W -0.63 -1.70 1.66; C 0.83 -2.44 0.14; W -2.04 0.95 -1.36; W -2.00 0.94 1.60; C -0.59 0.14 -2.76; C 0.86 2.78 0.14; W 2.32 -1.53 -1.27; C -0.56 0.13 3.02; W 2.32 -1.53 1.57; C -2.05 -2.46 0.14; C -1.93 2.66 0.13; C -3.45 0.14 0.13"}, "path": {"about": "Energies here are r²SCAN's with the quicker settings, over form A, which is the lowest with the final ones. These hops can be repeated without end, and each round advances the guest by 2.52 Å along [1 2 0] on average.", "forms": {"A": {"energy, eV": 0.0, "form": "The guest lies off the sites, 1.46 Å from the nearest."}, "B": {"energy, eV": 0.22, "form": "The guest is on a site of C, 0.38 Å from its centre. An atom of C (2.0 Å from the guest) lies off the sites, 1.6 Å from an atom of C."}}, "hops": [{"from": "A", "to": "B", "in which": "the guest moves 1.44 Å and an atom of C moves 1.34 Å", "top, eV": 0.86}, {"from": "B", "to": "A", "in which": "the guest moves 1.44 Å and an atom of C moves 1.34 Å", "top, eV": 0.86}, {"from": "A", "to": "A", "in which": "an atom of C moves 0.79 Å", "top, eV": 0.12}]}, "run_times": ["r²SCAN relaxation of the perfect supercell, in our DFT code (128 atoms): 47 s on 16 vCPUs (AMD EPYC).", "r²SCAN single points at the full cutoff, on the fine mesh with a search for lower electronic states, and on the coarse mesh, in our DFT code (128 atoms): 753 s on 16 vCPUs (AMD EPYC).", "single points in PBEsol, RPBE, optB86b-vdW, in our DFT code (128 atoms): 176 s on 8 vCPUs (AMD EPYC).", "relaxations of a reference crystal or molecule in each functional, in our DFT code, 8 runs (1 to 8 atoms): 8 to 70 s each on 8 vCPUs (AMD EPYC, Intel Xeon).", "a search for forms and paths with the learned potential PET-OMat-S 1.0, which only proposes structures (129 atoms): 2,595 s on 8 vCPUs (AMD EPYC).", "a stretch of the search for the lowest path, which is many r²SCAN relaxations and elastic bands, in our DFT code (129 atoms): 710 s on one H100.", "r²SCAN single points at the full cutoff, on the fine mesh with a search for lower electronic states, and on the coarse mesh, in our DFT code, 3 runs (129 atoms): 33 to 49 s each on one H100.", "single points in PBEsol, RPBE, optB86b-vdW, in our DFT code (129 atoms): 25 s on one H100."]}